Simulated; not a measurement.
{"reaction": "Al(CH3)(NH2)Cl + NH3 → Al(NH2)2Cl + CH4", "what": "Protolysis in the gas: the NH2 of NH3 takes the place of CH3 on Al, and that leaves with its H.", "about": "One reaction of two uncharged molecules in the gas. The first is a precursor for atomic layer or chemical vapour deposition, a fragment of one or the product of its earlier exchanges, and the other a co-reactant, etchant, by-product or radical that it may meet. Such reactions run where doses overlap, and are only analogues of those on a surface. The reaction was listed by rule, so the same pair may react faster in another way, and its molecules may never have been made. Each is taken as a monomer, though some, such as BH3 and many of Al's, dimerise. Formulas show which atoms are joined, and no multiple bonds.", "method": {"program": "PySCF 2.15.1, in Gaussian basis sets with density fitting. Elements beyond Kr have scalar-relativistic core potentials, and lighter ones no relativity.", "search": "The learned potential OrbMol-v2 searched each molecule's shapes, conformers and spins. It sought the path from random guesses with the bonds half made, and by drawing the free molecules together, and followed each saddle down on both sides. Isomers of one complex are taken to interconvert freely.", "structures": "The lowest few forms of each molecule and the lowest path's saddles were relaxed in ωB97X-D3(BJ), in def2-TZVP with def2-SVP on C and H. So were that path's intermediates, and the reactants' complex and the deepest one where the potential binds them by over 34 kJ/mol, in one whole spin. That functional also gave the harmonic vibrations (by finite differences), the dipoles, the Mayer bond orders and the Hirshfeld charges, whose free atoms are spherical, spin-restricted Hartree–Fock ones.", "energies": "Single points on those structures in def2-TZVPD, with no counterpoise correction. ωB97M-V is the main method, and each molecule has the spin that is lowest in it. Open shells are unrestricted, and so is a singlet saddle, pair's complex or molecule with a partly filled d shell, where ωB97X-D3(BJ) finds that lower. Those states were tested for stability only in that functional, from which the others start. The d⁰ molecules of Cr, Ru and Os were tested too, unless a doubt says otherwise, but are taken as open shells only where all four functionals prefer that by 8 kJ/mol or more, since exact exchange favours it. Other singlet molecules are restricted and untested. r²SCAN has no exact exchange, and usually puts barriers too low. Spin–orbit coupling is left out, but for the levels of free O, OH and halogen atoms, which are from separate first-order PBE0 runs in our DFT code.", "CCSD(T)": "On restricted Hartree–Fock orbitals with a frozen core, in def2-TZVPP, plus MP2's change on going to def2-QZVPP. It isn't extrapolated to a complete basis. Transition metals' outer s and p shells, and the d shells of Ga to Br and In to I, are correlated in these valence bases with no counterpoise correction, which overbinds their saddles and complexes (by up to 26 kJ/mol, or 39%, in a few tests in MP2).", "thermal_terms": "Ideal gases at 1 bar, of rigid rotors with unscaled harmonic vibrations, each in one conformer. The entropy of modes under about 100 cm⁻¹ is damped by Grimme's formula. All the methods share these terms.", "rates": "Transition-state theory from the free reactants over each saddle, with Eckart's tunnelling. That is in series with their meeting, as hard spheres 5 Å across, and with the products' parting, by detailed balance with such a meeting (or for a single product, with its falling apart at kT/h). They're forward rates, in the limit of high pressure, with any complex in a steady state. An error of 10 kJ/mol changes one eightfold at 300 °C. The shared entropies' error can be tenfold too, and isn't in the spread."}, "known_errors": ["Against measurements on small molecules, ωB97M-V missed three of our five marks. Its reaction enthalpies are off by 7 kJ/mol on average (8%) in 27 cases with no transition metal, which passed, and by 20 (24%) in 14 with one, which missed. Its 16 rates of abstraction are off threefold on average, which passed. Its 12 other rates are off twentyfold, and their changes between like cases by 106%, which missed. The worst are its only two of transition metals: Ti(NMe2)4 with NH3 is ten million times too slow, for no known reason, and Fe(CO)4 with H2, which changes spin, 20,000 times too fast. Its 20 activation energies are off by 7 kJ/mol (42%), which missed. In that order CCSD(T), which lacks that Ti case, is off by 6%, 16%, elevenfold, eightfold and 21%. Four more cases have no calculated rate. Nearly all the rates are of silanes and germanes, and none is of Mo, W, Ru, Rh or Ir, nor of an exchange between centres, a silylation, an addition to an oxo or a transfer of O.", "In 47 random cases with a rate, most of them small, a separate search from other random starts gave one over ten times higher in 1 (2%), by 300,000 times, and over ten times lower in 2.", "DFT refines only the potential's lowest saddle for a stage, unless that fails. "], "molecules": {"Al(CH3)(NH2)Cl": {"spin": "singlet", "reacting_bonds": ["Al–C 1.93 Å, order 1.12"], "charges_e": ["Al +0.57"], "dipole_D": 2.4, "symmetry_number": 1}, "NH3": {"spin": "singlet", "reacting_bonds": ["H–N 1.01 Å, order 1.00"], "dipole_D": 1.7, "symmetry_number": 3}, "Al(NH2)2Cl": {"spin": "singlet", "reacting_bonds": ["Al–N 1.76 Å, order 1.23"], "charges_e": ["Al +0.58"], "dipole_D": 2.52, "symmetry_number": 2}, "CH4": {"spin": "singlet", "reacting_bonds": ["H–C 1.10 Å, order 1.00"], "dipole_D": 0.0, "symmetry_number": 12}}, "reaction_enthalpy_at_298_K_kJ_mol": {"ωB97M-V": -83.5, "PW6B95-D3(BJ)": -84.5, "PBE0-D3(BJ)": -79.7, "r²SCAN-D4": -86.3, "CCSD(T)": -86.0, "range": "6.6 kJ/mol, 8% of their mean size", "signs": "agree"}, "of_which_zero_point_kJ_mol": 0.7, "reaction_entropy_at_298_K_J_mol_K": -18.8, "ωB97M-V_reaction_free_energy_at_1_bar_kJ_mol": {"100 °C": -76.8, "200 °C": -75.4, "300 °C": -74.0, "400 °C": -72.8}, "paths": [{"whole_spin": "singlet", "tries": 264, "path": "The lowest found. A lower one may exist.", "stages": [{"saddle_between": "the reactants' complex and the products' complex, by descents in DFT", "imaginary_mode_cm-1": "1502i", "enthalpy_over_the_free_reactants_at_298_K_kJ_mol": {"ωB97M-V": 35.2, "PW6B95-D3(BJ)": 34.2, "PBE0-D3(BJ)": 21.4, "r²SCAN-D4": 14.9, "CCSD(T)": 38.5, "range": "23.6 kJ/mol, 82% of their mean size", "signs": "agree"}, "of_which_zero_point_kJ_mol": -4.0, "entropy_at_298_K_J_mol_K": -145.4, "parting": ["Al–C 2.14 Å, order 0.63", "H–N 1.35 Å, order 0.38"], "forming": ["Al–N 1.90 Å, order 0.75", "H–C 1.42 Å, order 0.43"], "other_bonds_between_the_two": ["Al–H 1.80 Å, order 0.18"], "charge_on_the_first_reactants_atoms_e": -0.05, "structure_Å": "Al 0.00 0.00 0.00; C -0.54 1.96 0.69; H -0.98 2.84 0.19; H -0.86 1.95 1.74; H 0.55 2.14 0.68; Cl 1.39 0.18 -1.59; N 0.46 -1.03 1.36; H -0.02 -1.12 2.25; H 1.31 -1.57 1.38; N -1.77 -0.03 -0.68; H -1.93 0.01 -1.68; H -1.41 1.11 -0.05; H -2.49 -0.58 -0.24"}], "lowest_complexes_found": [{"what": "the reactants' complex", "enthalpy_over_the_free_reactants_at_298_K_kJ_mol": {"ωB97M-V": -103.2, "PW6B95-D3(BJ)": -101.1, "PBE0-D3(BJ)": -105.6, "r²SCAN-D4": -105.9, "range": "4.8 kJ/mol, 5% of their mean size", "signs": "agree"}, "entropy_at_298_K_J_mol_K": -131.5, "parting": ["Al–C 1.95 Å, order 1.09", "H–N 1.02 Å, order 0.96"], "forming": ["Al–N 2.05 Å, order 0.53", "H–C 3.32 Å, order 0.00"], "charge_on_the_first_reactants_atoms_e": -0.32}]}], "rates": {"°C": [100, 200, 300, 400], "log10_rate_constant_cm3_per_molecule_and_s": {"ωB97M-V": [-18.2, -17.3, -16.5, -16.0], "PW6B95-D3(BJ)": [-18.1, -17.1, -16.4, -15.9], "PBE0-D3(BJ)": [-16.4, -15.8, -15.3, -14.9], "r²SCAN-D4": [-15.5, -15.1, -14.7, -14.4], "CCSD(T)": [-18.7, -17.6, -16.8, -16.2], "range": [3.2, 2.5, 2.1, 1.8]}, "ωB97M-V_log10_chance_per_collision": [-9.0, -8.1, -7.4, -6.9], "ωB97M-V_limited_at_300_°C_by": "a saddle", "ωB97M-V_tunnelling_factor_at_the_highest_saddle": [5.0, 2.6, 1.9, 1.6]}, "run_times": ["search over shapes, conformers and spins, with the learned potential OrbMol-v2, 4 runs (4 to 9 atoms): 9 to 38 s each on 4 vCPUs (AMD EPYC, Intel Xeon).", "ωB97X-D3(BJ) relaxations and vibrations, and single points in four functionals, in PySCF, 3 runs (4 to 9 atoms): 15 to 230 s each on 4 vCPUs (AMD EPYC).", "ωB97X-D3(BJ) relaxations and vibrations, and single points in four functionals, in PySCF (8 atoms): 91 s on 8 vCPUs (AMD EPYC).", "search for a reaction's path, with the learned potential OrbMol-v2, 2 runs (13 atoms): 285 to 705 s each on 16 vCPUs (AMD EPYC).", "ωB97X-D3(BJ) saddle search and vibrations, and single points in four functionals, in PySCF (13 atoms): 522 s on 8 vCPUs (AMD EPYC).", "ωB97X-D3(BJ) relaxation of a complex, its vibrations, and single points in four functionals, in PySCF (13 atoms): 274 s on 8 vCPUs (AMD EPYC).", "CCSD(T) in a triple-zeta basis, and MP2 in that and a quadruple-zeta one, in PySCF, 3 runs (8 to 13 atoms): 64 to 803 s each on 8 vCPUs (AMD EPYC, Intel Xeon).", "CCSD(T) in a triple-zeta basis, and MP2 in that and a quadruple-zeta one, in PySCF, 2 runs (4 to 5 atoms): 7 to 8 s each on 4 vCPUs (AMD EPYC)."]}